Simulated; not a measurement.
{"series": "Adsorption of the hydrides of C, N, O and F on α-cristobalite SiO₂(101) with 4.9 Cl per nm²", "what_changes": "the element", "about": "These values are gathered from the members' own records, and the series may have further members that aren't given here. A pair of members is compared in the methods that have both. The methods disagree on it if two put it in opposite orders, each by more than any stated margin, and it's otherwise too close to tell if one is within that margin. Signs are counted likewise. A percentage is null where the mean size is within the margin. Agreement between methods doesn't show that they're right.", "quantities": [{"quantity": "adsorption energy, in eV", "methods_and_checks": ["Plane-wave PAW DFT, with one adsorbate in a periodic slab's cell. A learned potential proposed the poses, r²SCAN+rVV10 relaxed the best, and the other functionals took its lowest structure, which they relaxed again on metals and left as it was elsewhere, so another form may be lower in them. Each value is for the lowest structure found in which the adsorbate stays whole, counted from the clean slab and the free adsorbate, and is negative for binding. A member that reacted in every start, or in effect in its lowest structure, is missing. Reactions weren't searched for and no barrier was calculated, so a member with no remark on a lower product may be only metastable too. Members can also differ in their cell, as each one's coverage shows, and unlike surfaces in their slab's thickness and in how fully they're ended."], "members": [{"member": "CH4", "note": "0.6 per nm²; no bond to the surface; its class is unchecked against measurements", "r²SCAN+rVV10": -0.14, "rev-vdW-DF2": -0.12, "RPBE-D3": -0.13, "HSE06-D3": -0.15, "ωB97M-V": -0.16}, {"member": "NH3", "note": "0.6 per nm²; no bond to the surface; its class is unchecked against measurements", "r²SCAN+rVV10": -0.29, "rev-vdW-DF2": -0.23, "RPBE-D3": -0.22, "HSE06-D3": -0.26, "ωB97M-V": -0.3}, {"member": "H2O", "note": "0.6 per nm²; no bond to the surface; its class is unchecked against measurements", "r²SCAN+rVV10": -0.29, "rev-vdW-DF2": -0.2, "RPBE-D3": -0.15, "HSE06-D3": -0.21, "ωB97M-V": -0.29}, {"member": "HF", "note": "0.6 per nm²; hydrogen-bonded; its class is unchecked against measurements", "r²SCAN+rVV10": -0.28, "rev-vdW-DF2": -0.2, "RPBE-D3": -0.15, "HSE06-D3": -0.18, "ωB97M-V": -0.24}], "agreement": {"margin": 0.05, "all methods": {"on_each_member's_sign": {"agree": 4, "disagree": 0}, "on_each_pair's_order": {"agree": 1, "disagree": 0, "too_close_to_tell": 5}}, "rev-vdW-DF2 against r²SCAN+rVV10": {"on_each_member's_sign": {"agree": 4, "disagree": 0}, "on_each_pair's_order": {"agree": 3, "disagree": 0, "too_close_to_tell": 3}, "mean_difference": 0.0625, "mean_absolute_difference_as_percent_of_the_mean_size": 25.0, "mean_absolute_difference_in_changes_between_members_as_percent_of_their_mean_size": 50.0}, "RPBE-D3 against r²SCAN+rVV10": {"on_each_member's_sign": {"agree": 4, "disagree": 0}, "on_each_pair's_order": {"agree": 1, "disagree": 0, "too_close_to_tell": 5}, "mean_difference": 0.0875, "mean_absolute_difference_as_percent_of_the_mean_size": 35.0, "mean_absolute_difference_in_changes_between_members_as_percent_of_their_mean_size": 97.8}, "HSE06-D3 against r²SCAN+rVV10": {"on_each_member's_sign": {"agree": 4, "disagree": 0}, "on_each_pair's_order": {"agree": 2, "disagree": 0, "too_close_to_tell": 4}, "mean_difference": 0.05, "mean_absolute_difference_as_percent_of_the_mean_size": 22.0, "mean_absolute_difference_in_changes_between_members_as_percent_of_their_mean_size": 82.6}, "ωB97M-V against r²SCAN+rVV10": {"on_each_member's_sign": {"agree": 4, "disagree": 0}, "on_each_pair's_order": {"agree": 3, "disagree": 0, "too_close_to_tell": 3}, "mean_difference": 0.0025, "mean_absolute_difference_as_percent_of_the_mean_size": 7.0, "mean_absolute_difference_in_changes_between_members_as_percent_of_their_mean_size": 41.3}}}]}